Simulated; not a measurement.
{"formula": "Rb2Cd2PoO6", "space_group": "C2/m", "property": "Bader charges", "method": {"name": "r²SCAN, with Bader's analysis of the density", "program": "our DFT code", "known_error": "In our tests on over 100 crystals, our DFT code's and VASP's mean charges of an element differed by 0.01 e in the median, and by about 0.3 e at most, in perchlorates, where our DFT code's match a calculation with all the electrons."}, "notes": ["A Bader charge is not an oxidation state: in a salt it's usually smaller, and in an alloy it also counts how the atoms share the space.", "Our own script averages the atoms' charges, and gives any maximum of the density on a bond between two like atoms of a non-metal or metalloid to those atoms.", "The values leave out spin–orbit coupling.", "The remaining notes are on the crystal's structure and ground state.", "Nearly all the compounds of Po from which the hull is built are copies of like elements' compounds, so a missing competing phase is likelier than usual.", "The gap of an oxide of Zn, Cd, In or tetravalent Sn in r²SCAN is often half the real one."], "values": {"mean_charges_e": {"Rb": 0.86, "Cd": 1.28, "Po": 2.9, "O": -1.2}, "mean_basin_volumes_Å3": {"Rb": 24.5, "Cd": 15.2, "Po": 12.1, "O": 15.6}}, "structure": {"cell": {"a": 5.892, "b": 9.971, "c": 6.909, "beta": 108.87}, "sites": [["Rb", "4g", 0, 0.1767, 0], ["Cd", "4h", 0, 0.3356, 0.5], ["Po", "2c", 0, 0, 0.5], ["O", "4i", 0.2304, 0, 0.3282], ["O", "8j", 0.2108, 0.1507, 0.675]], "relaxed_in": "r²SCAN", "starting_structure": "a guess, made by putting other elements into another crystal's structure, with its cell estimated from like compounds, by learned potentials and a fit to DFT's volumes"}, "ground_state": {"method": "r²SCAN", "program": "our DFT code", "energy_above_hull_meV_per_atom": 0, "magnetic_order": "none"}, "notes_on_the_results": {"notes": ["The basins leave out 4% of the cell, where the density is under 0.001 electrons per bohr³."]}, "run_times": {"this_property": ["Our DFT code, r²SCAN single point with Bader charges (11 atoms, 192 k-points): 34 s on 4 vCPUs (Intel Xeon)."]}}